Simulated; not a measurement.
{"formula": "Ca2Au6Zn3", "space_group": "R-3c", "property": "Bader charges", "method": {"name": "r²SCAN, with Bader's analysis of the density", "program": "our DFT code", "known_error": "In our tests on over 100 crystals, our DFT code's and VASP's mean charges of an element differed by 0.01 e in the median, and by about 0.3 e at most, in perchlorates, where our DFT code's match a calculation with all the electrons."}, "notes": ["A Bader charge is not an oxidation state: in a salt it's usually smaller, and in an alloy it also counts how the atoms share the space.", "Our own script averages the atoms' charges, and gives any maximum of the density on a bond between two like atoms of a non-metal or metalloid to those atoms.", "Electrons between the atoms, as in an electride, count as an atom's unless the density has a maximum there.", "The values leave out spin–orbit coupling."], "values": {"mean_charges_e": {"Ca": 1.5, "Au": -0.72, "Zn": 0.44}, "mean_basin_volumes_Å3": {"Ca": 14.0, "Au": 24.6, "Zn": 13.2}}, "structure": {"cell": {"a": 8.263, "c": 21.841}, "sites": [["Ca", "12c", 0, 0, 0.0916], ["Au", "36f", 0.0118, 0.3671, 0.3505], ["Zn", "18e", 0.1926, 0, 0.25]], "relaxed_in": "r²SCAN", "starting_structure": "a guess, made by putting other elements into another crystal's structure, and relaxing or resizing it with learned potentials"}, "ground_state": {"method": "r²SCAN", "program": "our DFT code", "energy_above_hull_meV_per_atom": 0, "magnetic_order": "none"}, "run_times": {"this_property": ["Our DFT code, r²SCAN single point with Bader charges (22 atoms, 6×6×6 k-mesh): 33 s on 16 vCPUs (Intel Xeon)."]}}